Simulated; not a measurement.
{"formula": "MgAg4Sb2", "space_group": "R-3m", "property": "plasma frequency and Fermi velocity", "method": {"name": "r²SCAN", "program": "The DFT code and BoltzTraP2 26.3.1", "known_error": "In our tests on 28 metals, its plasma frequencies missed the measured ones by 13% in the median and were mostly too high, most of all in the magnets Fe and FeSn, at 1.7 and 2.6 times the measured."}, "notes": ["BoltzTraP2 interpolated the bands from 144 irreducible k-points. The sums over the Fermi surface are at 300 K, without spin–orbit coupling. The plasma frequency is Drude's, unscreened. All electrons are taken to have one mean free path λ, which isn't calculated. Correlations that make electrons heavier are left out."], "structure": {"cell": {"a": 4.707, "c": 22.99}, "sites": [["Mg", "3a", 0, 0, 0], ["Ag", "6c", 0, 0, 0.1434], ["Ag", "6c", 0, 0, 0.4366], ["Sb", "6c", 0, 0, 0.2686]], "relaxed_in": "r²SCAN", "starting_structure": "a guess, made by putting other elements into another crystal's structure, and relaxing or resizing it with learned potentials"}, "values": {"plasma_frequency_eV": 3.37, "rms_fermi_velocity_1e5_m_per_s": 6.66, "resistivity_times_mean_free_path_1e-16_ohm_m2": 32.1, "lowest_plasma_frequency_eV": 3.05, "highest_plasma_frequency_eV": 3.93, "resistivity_times_mean_free_path_along_best_axis_1e-16_ohm_m2": 28.0, "resistivity_times_mean_free_path_along_worst_axis_1e-16_ohm_m2": 34.6}, "ground_state": {"method": "r²SCAN", "program": "dft", "energy_above_hull_meV_per_atom": 87, "magnetic_order": "none"}, "notes_on_the_results": {"notes": ["The plasma frequency is 3.05 eV in the ab plane and 3.93 along c, with a root mean square of 3.37. On their own k-mesh, these sums have 0.21 states per eV and atom at the Fermi level.", "The resistivity times λ is 34.6 × 10⁻¹⁶ Ω m² in the ab plane and 28.0 along c, with a harmonic mean of 32.1."]}, "run_times": {"this_property": ["r²SCAN single point with band energies, 2 runs (7 atoms, 338 k-points): 16 s (bands at 58 k-points) and 23 s (bands at 144 k-points) on 4 vCPUs (AMD EPYC).", "r²SCAN single point with band energies (7 atoms, 338 k-points, bands at 320 k-points): 12 s on 16 vCPUs (AMD EPYC).", "BoltzTraP2, band interpolation and Boltzmann transport, 2 runs (7 atoms, 5 bands): 10 s (58 irreducible k-points) and 10 s (144 irreducible k-points) on 4 vCPUs (AMD EPYC).", "Together these used 7.1 vCPU-minutes."]}}